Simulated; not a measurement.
{"material": "P6₃/mmc Zr(10-10) on P-1 HfZrO₄(101) [baddeleyite (-101)]", "family": "metals on semiconductors and insulators", "design": {"substrate": "HfZrO4", "film": "Zr", "fit": 1}, "method": "One abrupt interface between two stoichiometric slabs in vacuum, at 0 K, with the film strained to the substrate. Indices are on the axes of each space group's standard setting. Each crystal was relaxed beforehand in r²SCAN+rVV10 in VASP. The learned potential PET-MAD ranked its faces and endings, and with D3 chose the arrangement, and but for magnetic metals and some other magnets set the film's thinning and inner displacements and each slab's far face, which DFT holds as they are. r²SCAN+rVV10 in our DFT code (PAW, 480 eV, dipole correction) relaxed up to 6 Å on each side of the interface, and the same atoms of each slab alone, for up to three pairs of endings. The values are those of the pair with the highest work of separation less the cost of its two cuts, which is the potential's less what the bare slabs gain in DFT. Band edges are those of the unstrained bulk crystals in HSE06, plus any spin–orbit shift from r²SCAN in VASP, lined up by the atoms' potentials in each slab's middle, and followed to the interface along any field there.", "check_against_measurements": {"summary": "The barriers were compared with published measurements on 249 pairs, whatever face was measured and with a pair's two barriers related by its measured gap, and were 0.45 eV off for electrons and 0.53 for holes (root mean square), with the largest misses on wide gaps. Their differences between two substrates under one metal beat predicting none, though for electrons only narrowly without the gaps of over 5 eV, but those between two metals on one substrate didn't: they were 0.44 eV off against 0.38, though 70% of those measured at 0.2 eV or more had the right sign. The works were compared with those of 62 pairs, mostly from liquid drops on ceramics or glass and then raised by 28% (the median by which the solid metals' calculated surface energies exceed their liquids' measured surface tensions), and were 0.76 J/m² too high on average, most of all on nitrides, SiC and diamond, and their differences were worse than predicting none (1.04 against 0.54 J/m²). The dipole is unchecked. Where two metals' barriers were calculated to differ by 0.65 eV or more, the measured difference was typically a third of that, so a ranking of metals is the calculation's, and may not hold in real contacts. The 25 electron barriers that were calculated at 0.6 eV or less, with 1.5 eV or more for holes, were 0.5 eV too low on average. About a fifth of the library was added after this comparison: most of its magnets, ordered alloys and semimetals, every crystal of over 24 atoms, and those with Pr, Nd or a noble gas. Eleven electron barriers with those metals, seven of them Cr's, were then 0.77 eV off, or 0.43 without Cr on BN, which was 2.2 eV too low. Three more were stopped unfinished.", "properties": {"electron barrier": {"bar": "missed, with an error in a change of substrate of 0.63 eV, against a bar of 0.40 and 1.31 for predicting no change", "least_change_taken_as_resolved": "0.65 eV"}, "hole barrier": {"bar": "missed, with an error in a change of substrate of 0.80 eV, against a bar of 0.40 and 1.71 for predicting no change", "least_change_taken_as_resolved": "0.8 eV"}}, "failed": {"a barrier's change between two metals on one substrate": "an error of 0.44 eV, against a bar of 0.40 and 0.38 for predicting no change", "work of separation": "an error in a change of 1.04 J/m², against a bar of 0.45 and 0.54 for predicting no change"}}, "known_limit": "Against measurements of liquid metals on crystals with a gap, this method's works of separation did worse than predicting no change. They are those of ideal, clean faces, and can be many times the measured ones, above all on diamond, SiC and nitrides.", "warnings": ["Under this face, HfZrO₄'s ordered cell has planes with unlike shares of Hf and Zr, where a random alloy's are alike. So its bare levels and the values belong to this ordering and ending, and needn't be the alloy's.", "HfZrO₄ is a small ordered cell, which stands for a crystal whose mixed atoms are usually disordered. Its gap and band edges may differ from a random one's by a few tenths of an eV.", "Nothing tests how far the two crystals would react in time, or whether this interface could be grown. Other faces, endings or oxygen contents can give very different values."], "caution": "Some of these results are doubtful; see the notes after them.", "substrate": {"formula": "HfZrO4", "space_group": "P-1", "lattice_lengths_A": [5.118, 5.194, 5.295], "face": "(101)", "cells_in_the_ending": 1, "outer_planes_before_relaxing": "O, ZrO at 0.7 Å, ZrO at 1.1 Å, O₂ at 1.9 Å (the cut goes through a plane of O₂, and leaves it partly filled, with O)", "on_the_relaxed_bare_face": "each element's outermost atom lies at a depth of 0.0 Å for O, 1.0 Å for Zr and 2.6 Å for Hf", "hse06_gap_eV": 5.37, "r2scan_rvv10_gap_without_spin_orbit_coupling_eV": 4.29, "spin_orbit_coupling_included": true, "bare_ionisation_energy_eV": 7.47, "bare_electron_affinity_eV": 2.1}, "film": {"formula": "Zr", "space_group": "P6_3/mmc", "lattice_lengths_A": [3.236, 3.236, 5.14], "face": "(10-10)", "cells_in_the_ending": 1, "outer_planes_before_relaxing": "Zr, Zr at 0.9 Å, Zr at 2.8 Å", "note": "The lattice lengths are the unstrained crystal's, and the bare levels the strained film's.", "bare_work_function_eV": 3.85}, "fit": "2 cells of Zr(10-10) on 1 of HfZrO₄(101), with [0001] along [010], in 35.0 Å² and 80 atoms; the film is strained by +4.1% and +1.0% in the plane and −1.9% along its normal", "values": {"electron_barrier_eV": 0.8, "hole_barrier_eV": 4.57, "work_of_separation_J_per_m2": 2.84, "shortest_distance_across_A": 2.13, "interface_dipole_eV": 0.95}, "standard_errors": {"work_of_separation_J_per_m2": 0.01, "electron_barrier_eV": 0.05, "hole_barrier_eV": 0.05, "interface_dipole_eV": 0.01}, "definitions": {"electron_barrier_eV": "The substrate's conduction edge less the Fermi level.", "hole_barrier_eV": "The Fermi level less the substrate's valence edge.", "work_of_separation_J_per_m2": "The energy to part the interface into two relaxed slabs, with the film still strained.", "shortest_distance_across_A": "The shortest distance between an atom of the substrate and one of the film.", "interface_dipole_eV": "How far joining raises the film's levels against the substrate's, from where a common vacuum level puts them.", "standard_errors": "Rough allowances for tied endings, a field in a slab, charge in r²SCAN's bands or a semimetal's gap on the k-mesh. They aren't statistical, and leave out the method's own error."}, "search": ["the learned potential PET-MAD, with D3's dispersion, relaxed 32 placings of 2 pairs of endings, and has a work of separation of 3.02 J/m² for this one", "HfZrO₄ ends, before relaxing and in one cell of its face, in O, ZrO at 0.7 Å, ZrO at 1.1 Å, O₂ at 1.9 Å (the cut goes through a plane of O₂, and leaves it partly filled, with O)", "Zr ends, before relaxing and in one cell of its face, in Zr, Zr at 0.9 Å, Zr at 2.8 Å", "HfZrO₄'s indices are on its ordered cell's axes, and its (101) is the (-101) face of its parent baddeleyite"], "other_endings": ["in the same DFT with HfZrO₄ ending in O, HfO at 0.7 Å, HfO at 1.1 Å, O₂ at 1.9 Å (the cut goes through a plane of O₂, and leaves it partly filled, with O), which ranks 0.03 J/m² behind: electron barrier 0.69 eV, hole barrier 4.67 eV, dipole +0.94 eV and work of separation 2.81 J/m², with a bare ionisation energy of 7.59 eV for HfZrO₄ and Zr–O nearest across (its joined cell's furthest atom, of O, moved 0.52 Å)", "another pair of endings ties with the first, in this ranking or in the potential's alone, so its values could have come first"], "bonding": "shortest distance across 2.13 Å (Zr–O, the film's atom first); contacts within 1.17 times their covalent radii and 0.7 Å of both atoms' shortest: Zr–O 17.1 per nm² at 2.13–2.47 Å, Zr–Zr 2.9 per nm² at 2.83 Å", "structure": {"cell_A": [[5.194, 0.0, 0.0], [0.001, 6.738, 0.0], [0.0, 0.0, 46.08]], "symbols": "O Hf O O Hf O O Zr O O Zr O O Hf O O Hf O O Zr O O Zr O O Hf O O Hf O O Zr O O Zr O O Hf O O Hf O O Zr O O Zr O O Hf O O Hf O O Zr O O Zr O Zr Zr Zr Zr Zr Zr Zr Zr Zr Zr Zr Zr Zr Zr Zr Zr Zr Zr Zr Zr", "substrate_atoms": 60, "positions_from_the_learned_potential_A": [[3.06, 5.84, 6.87], [2.82, 4.06, 7.79], [3.87, 2.09, 7.77], [1.42, 2.44, 7.97], [2.56, 0.58, 8.18], [1.66, 5.32, 8.81], [4.3, 4.27, 9.04], [5.08, 2.29, 9.47], [3.95, 0.3, 9.68], [1.32, 0.76, 10.0], [0.26, 5.56, 10.22], [0.93, 3.6, 10.76], [3.53, 2.46, 10.96], [2.85, 0.57, 11.59], [3.88, 5.31, 11.75], [1.39, 5.78, 12.01], [2.43, 3.77, 12.12], [1.78, 1.84, 12.76], [4.37, 0.73, 12.95], [5.01, 5.52, 13.6], [3.96, 3.54, 13.74], [1.31, 4.02, 13.98], [0.26, 2.03, 14.12], [0.9, 0.09, 14.76], [3.49, 5.72, 14.95], [2.84, 3.77, 15.57], [3.88, 1.78, 15.71], [1.38, 2.27, 15.97], [2.42, 0.28, 16.12], [1.77, 5.07, 16.73], [4.35, 3.96, 16.92], [5.0, 2.02, 17.56], [3.95, 0.03, 17.7], [1.3, 0.51, 17.95], [0.25, 5.27, 18.09], [0.89, 3.32, 18.73], [3.48, 2.21, 18.92], [2.83, 0.26, 19.53], [3.86, 5.01, 19.68], [1.37, 5.5, 19.94], [2.4, 3.52, 20.08], [1.75, 1.56, 20.7], [4.34, 0.46, 20.89], [5.0, 5.25, 21.5], [3.96, 3.29, 21.69], [1.32, 3.75, 21.95], [0.24, 1.76, 22.02], [0.91, 6.58, 22.67], [3.59, 5.4, 23.05], [2.81, 3.49, 23.51], [3.83, 1.55, 23.63], [1.31, 2.03, 23.95], [2.37, 0.01, 24.05], [1.65, 4.78, 24.6], [3.9, 3.51, 25.39], [4.96, 1.64, 25.45], [3.89, 6.55, 25.59], [1.32, 0.28, 25.94], [0.17, 5.11, 25.97], [0.76, 3.04, 27.0], [0.28, 1.58, 39.21], [2.87, 6.63, 38.56], [0.27, 6.64, 36.68], [2.87, 4.95, 35.94], [0.27, 1.59, 34.0], [2.87, 6.64, 33.16], [0.26, 6.65, 31.26], [2.84, 4.99, 30.42], [0.35, 1.36, 28.5], [2.93, 6.51, 27.56], [0.28, 4.95, 39.21], [2.87, 3.26, 38.56], [0.27, 3.27, 36.68], [2.87, 1.58, 35.94], [0.27, 4.96, 34.0], [2.87, 3.27, 33.16], [0.28, 3.21, 31.31], [2.93, 1.7, 30.24], [0.23, 4.62, 28.78], [2.84, 3.32, 27.35]], "relaxed_positions_A": [[3.06, 5.84, 6.87], [2.82, 4.06, 7.79], [3.87, 2.09, 7.77], [1.42, 2.44, 7.97], [2.56, 0.58, 8.18], [1.66, 5.32, 8.81], [4.3, 4.27, 9.04], [5.08, 2.29, 9.47], [3.95, 0.3, 9.68], [1.32, 0.76, 10.0], [0.26, 5.56, 10.22], [0.93, 3.6, 10.76], [3.53, 2.46, 10.96], [2.85, 0.57, 11.59], [3.88, 5.31, 11.75], [1.39, 5.78, 12.01], [2.43, 3.77, 12.12], [1.78, 1.84, 12.76], [4.37, 0.73, 12.95], [5.01, 5.52, 13.6], [3.96, 3.54, 13.74], [1.31, 4.02, 13.98], [0.26, 2.03, 14.12], [0.9, 0.09, 14.76], [3.49, 5.72, 14.95], [2.84, 3.77, 15.57], [3.88, 1.78, 15.71], [1.38, 2.27, 15.97], [2.42, 0.28, 16.12], [1.77, 5.07, 16.73], [4.35, 3.96, 16.92], [5.0, 2.02, 17.56], [3.95, 0.03, 17.7], [1.3, 0.51, 17.95], [0.25, 5.27, 18.09], [0.89, 3.32, 18.73], [3.48, 2.21, 18.92], [2.83, 0.26, 19.53], [3.86, 5.01, 19.68], [1.37, 5.5, 19.94], [2.4, 3.52, 20.08], [1.75, 1.56, 20.7], [4.34, 0.46, 20.89], [5.0, 5.25, 21.53], [3.94, 3.28, 21.68], [1.3, 3.75, 21.92], [0.24, 1.77, 22.05], [0.92, 6.57, 22.65], [3.58, 5.4, 23.01], [2.81, 3.49, 23.54], [3.85, 1.54, 23.64], [1.32, 2.04, 23.92], [2.38, 0.03, 24.05], [1.64, 4.77, 24.6], [3.95, 3.53, 25.34], [4.94, 1.65, 25.54], [3.88, 6.54, 25.56], [1.34, 0.28, 25.84], [0.16, 5.13, 25.98], [0.68, 3.05, 27.08], [0.13, 1.5, 39.27], [2.73, 6.55, 38.62], [0.13, 6.56, 36.74], [2.72, 4.87, 36.0], [0.13, 1.51, 34.06], [2.73, 6.56, 33.22], [0.05, 6.62, 31.35], [2.73, 4.91, 30.44], [0.17, 1.48, 28.64], [2.89, 6.56, 27.55], [0.14, 4.87, 39.27], [2.73, 3.18, 38.62], [0.13, 3.19, 36.74], [2.72, 1.5, 36.0], [0.13, 4.88, 34.06], [2.73, 3.19, 33.22], [0.08, 3.18, 31.37], [2.69, 1.58, 30.35], [0.21, 4.77, 28.79], [2.76, 3.33, 27.48]], "largest_force_eV_per_A": 0.018}, "notes_on_the_results": {"warnings": ["HfZrO₄'s bare levels, and so the dipole, are those of its partly filled plane, and may be far from a real surface's. So may the line-up, where the crystals hardly bond."]}, "run_times": ["structure search with the learned potential PET-MAD and D3 (80 atoms): 203 s on 16 vCPUs (AMD EPYC).", "r²SCAN+rVV10 potentials and edges of a bulk crystal in our DFT code (12 atoms): 6 s on 16 vCPUs (AMD EPYC).", "HSE06 band edges of a bulk crystal in our DFT code (12 atoms): 9 s on 16 vCPUs (AMD EPYC).", "r²SCAN+rVV10 relaxation of a slab in our DFT code, 5 runs (20 to 80 atoms): 62 to 587 s each on 16 vCPUs (AMD EPYC).", "r²SCAN+rVV10 single point of a slab in our DFT code, 5 runs (20 to 80 atoms): 35 to 164 s each on 16 vCPUs (AMD EPYC, Intel Xeon)."]}